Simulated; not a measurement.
{"formula": "La6ZnGe2S14", "space_group": "P3", "property": "surface energy and band edges", "of": {"face": "(1 0 -1 0)", "terminations": ["S, with S at 0.57 Å, La at 1.11 Å, GeS at 1.30 Å, S at 2.12 Å, La at 2.23 Å and S at 2.86 Å beneath it as cut", "S, with S at 0.59 Å, La at 1.09 Å, GeS at 1.30 Å, S at 2.10 Å, La at 2.23 Å and S at 2.91 Å beneath it as cut"]}, "method": {"name": "r²SCAN on a slab", "program": "dft"}, "notes": ["The cut breaks 13.2 La–S (2.93 to 3.10 Å) bonds per nm², for the two new faces together.", "The slab's two sides differ, so its energy and stress are their means, and any pair of numbers is in the order of the terminations.", "The slab is bare and stoichiometric. A learned potential (PET-OMat) chose its cut and starting positions, from which r²SCAN relaxed it, with its middle held.", "The remaining notes are on the crystal's structure and ground state.", "The gap in r²SCAN is typically 20 to 30% too narrow, by our tests."], "caution": "Some of these results are doubtful; see the notes after them.", "structure": {"cell": {"a": 10.365, "c": 5.853}, "sites": [["La", "3d", 0.125, 0.3547, 0], ["La", "3d", 0.357, 0.2301, 0.4952], ["Zn", "1a", 0, 0, 0.7433], ["Ge", "1b", "1/3", "2/3", 0.4188], ["Ge", "1c", "2/3", "1/3", 0.91], ["S", "1b", "1/3", "2/3", 0.7905], ["S", "1c", "2/3", "1/3", 0.2827], ["S", "3d", 0.0868, 0.2418, 0.5277], ["S", "3d", 0.1082, 0.5868, 0.2696], ["S", "3d", 0.2442, 0.159, 1.0015], ["S", "3d", 0.522, 0.1077, 0.7632]], "relaxed_in": "r²SCAN", "starting_structure": "a guess, made by putting other elements into another crystal's structure, and relaxing or resizing it with learned potentials", "slab": {"atoms": 69, "thickness_A": 26.9, "surface_cell": {"a": 5.85, "b": 10.36, "gamma": 90.0}}}, "values": {"mean_surface_energy_J_per_m2": null, "ionisation_energy_eV": null, "electron_affinity_eV": null}, "ground_state": {"method": "r²SCAN", "program": "dft", "energy_above_hull_meV_per_atom": 0, "magnetic_order": "none"}, "notes_on_the_results": {"notes": ["More than 3.5 Å below the face, neighbouring atoms move 0.6 Å against each other as the slab relaxes, so it may no longer be a piece of this crystal. So its figures are unreliable, and none is given as a value."], "on_the_method": {"known_error": "None applies, since it gives no value."}}, "run_times": {"this_property": ["The learned potential PET-OMat, first guess at the structure, which DFT may not use (23 atoms): 17 s on 4 vCPUs (AMD EPYC).", "The learned potential PET-OMat, screening and relaxations of candidate slabs, 5 runs (at most 128 atoms): from 62 s (1 face) to 5.7 min (13 faces) on 16 vCPUs, summing to 14 min.", "r²SCAN single point, 28 runs: from 14 s (46 atoms, 8 k-points, cell with vacuum) to 10 min (115 atoms, 30 k-points, cell with vacuum) on 16 vCPUs, summing to 75 min.", "r²SCAN single point, 5 runs (23 atoms): from 20 s (20 k-points) to 53 s (40 k-points) on 4 vCPUs (AMD EPYC), summing to 2.9 min.", "r²SCAN single point (138 atoms, 30 k-points, cell with vacuum): 10 min on 32 vCPUs (AMD EPYC).", "r²SCAN relaxation in a fixed cell, 6 runs (cell with vacuum): from 29 s (46 atoms, 6 k-points, 5 steps) to 4.0 min (138 atoms, 4 k-points, 6 steps) on 16 vCPUs (AMD EPYC), summing to 8.5 min.", "r²SCAN single point with band energies, 3 runs (cell with vacuum): from 89 s (69 atoms, 8 k-points, bands at 22 k-points) to 10 min (138 atoms, 4 k-points, bands at 14 k-points) on 16 vCPUs, summing to 14 min.", "r²SCAN single point with band energies, 2 runs (23 atoms, bands at 1 k-point): 20 s (16 k-points) and 23 s (24 k-points) on 4 vCPUs (AMD EPYC).", "HSE06 single point with band energies (23 atoms, 24 k-points, bands at 3 k-points): 87 s on 16 vCPUs (AMD EPYC).", "HSE06 single point, 2 runs (cell with vacuum): 1.7 min (46 atoms, 3 k-points) and 7.6 min (92 atoms, 4 k-points) on 16 vCPUs (AMD EPYC).", "Together these used 39 vCPU-hours.", "These runs were for 8 cuts of its faces together."]}}